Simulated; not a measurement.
{"step": "CH2OH* → HCHO* + H*", "face": "Cu(111)", "method": "r²SCAN+rVV10 single points in two plane-wave PAW programs, our DFT code and VASP 6.6.1 (at 600 eV, mostly on its GW or hard potentials, with real-space projectors and from a rough start in RPBE), on a saddle and the minima on its two sides, as rev-vdW-DF2 made them from a learned potential's path. They share the slab of 64 atoms, the k-mesh and the smearing. Both values are without spin, so that they can be compared. rev-vdW-DF2 found no moment at the saddle, though r²SCAN may have a lower, magnetic state. The minima needn't be the lowest states of the reactants and products, and a star marks what is adsorbed. This tests the programs, and says nothing of the functional's own error.", "bonded": {"before": "C to 1 Cu", "top": "C to 1 Cu; O to 1 Cu; H to 1 Cu", "after": "O to 1 Cu; H to 3 Cu"}, "top_above_the_minimum_before_it_eV": {"our DFT code": 1.037, "VASP": 1.033, "difference": "0.004 eV, 0.4% of their mean size"}, "top_above_the_minimum_after_it_eV": {"our DFT code": 1.039, "VASP": 1.036, "difference": "0.003 eV, 0.3% of their mean size"}, "run_times": ["r²SCAN+rVV10 single point on a slab in our DFT code, with a search for lower electronic states, 3 runs (69 atoms): 206 to 802 s each on 16 vCPUs (AMD EPYC, Intel Xeon)."]}